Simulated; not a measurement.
{"material": "P4₂/mnm CoGa₃(001) on Pnnm In₄Te₃(010)", "family": "metals on semiconductors and insulators", "design": {"substrate": "In4Te3", "film": "CoGa3", "fit": 1}, "method": "One abrupt interface between two stoichiometric slabs in vacuum, at 0 K, with the film strained to the substrate. Indices are on the axes of each space group's standard setting. Each crystal was relaxed beforehand in r²SCAN+rVV10 in VASP. The learned potential PET-MAD ranked its faces and endings, and with D3 chose the arrangement, and but for magnetic metals and some other magnets set the film's thinning and inner displacements and each slab's far face, which DFT holds as they are. r²SCAN+rVV10 in our DFT code (PAW, 480 eV, dipole correction) relaxed up to 6 Å on each side of the interface, and the same atoms of each slab alone, for up to three pairs of endings. The values are those of the pair with the highest work of separation less the cost of its two cuts, which is the potential's less what the bare slabs gain in DFT. Band edges are those of the unstrained bulk crystals in HSE06, plus any spin–orbit shift from r²SCAN in VASP, lined up by the atoms' potentials in each slab's middle, and followed to the interface along any field there.", "check_against_measurements": {"summary": "The barriers were compared with published measurements on 249 pairs, whatever face was measured and with a pair's two barriers related by its measured gap, and were 0.45 eV off for electrons and 0.53 for holes (root mean square), with the largest misses on wide gaps. Their differences between two substrates under one metal beat predicting none, though for electrons only narrowly without the gaps of over 5 eV, but those between two metals on one substrate didn't: they were 0.44 eV off against 0.38, though 70% of those measured at 0.2 eV or more had the right sign. The works were compared with those of 62 pairs, mostly from liquid drops on ceramics or glass and then raised by 28% (the median by which the solid metals' calculated surface energies exceed their liquids' measured surface tensions), and were 0.76 J/m² too high on average, most of all on nitrides, SiC and diamond, and their differences were worse than predicting none (1.04 against 0.54 J/m²). The dipole is unchecked. Where two metals' barriers were calculated to differ by 0.65 eV or more, the measured difference was typically a third of that, so a ranking of metals is the calculation's, and may not hold in real contacts. The 25 electron barriers that were calculated at 0.6 eV or less, with 1.5 eV or more for holes, were 0.5 eV too low on average. About a fifth of the library was added after this comparison: most of its magnets, ordered alloys and semimetals, every crystal of over 24 atoms, and those with Pr, Nd or a noble gas. Eleven electron barriers with those metals, seven of them Cr's, were then 0.77 eV off, or 0.43 without Cr on BN, which was 2.2 eV too low. Three more were stopped unfinished.", "properties": {"electron barrier": {"bar": "missed, with an error in a change of substrate of 0.63 eV, against a bar of 0.40 and 1.31 for predicting no change", "least_change_taken_as_resolved": "0.65 eV"}, "hole barrier": {"bar": "missed, with an error in a change of substrate of 0.80 eV, against a bar of 0.40 and 1.71 for predicting no change", "least_change_taken_as_resolved": "0.8 eV"}}, "failed": {"a barrier's change between two metals on one substrate": "an error of 0.44 eV, against a bar of 0.40 and 0.38 for predicting no change", "work of separation": "an error in a change of 1.04 J/m², against a bar of 0.45 and 0.54 for predicting no change"}}, "known_limit": "Against measurements of liquid metals on crystals with a gap, this method's works of separation did worse than predicting no change. They are those of ideal, clean faces, and can be many times the measured ones, above all on diamond, SiC and nitrides.", "warnings": ["Only those faces of In₄Te₃ that have small cells were tried, so it may have one of lower energy.", "Nothing tests how far the two crystals would react in time, or whether this interface could be grown. Other faces, endings or oxygen contents can give very different values."], "caution": "Some of these results are doubtful; see the notes after them.", "substrate": {"formula": "In4Te3", "space_group": "Pnnm", "lattice_lengths_A": [12.834, 15.778, 4.45], "face": "(010)", "cells_in_the_ending": 1, "outer_planes_before_relaxing": "InTe, In at 1.8 Å, Te at 2.7 Å", "on_the_relaxed_bare_face": "each element's outermost atom lies at a depth of 0.0 Å for Te and 0.4 Å for In", "hse06_gap_eV": 0.47, "r2scan_rvv10_gap_without_spin_orbit_coupling_eV": 0.36, "spin_orbit_coupling_included": true, "bare_ionisation_energy_eV": 4.57, "bare_electron_affinity_eV": 4.1}, "film": {"formula": "CoGa3", "space_group": "P4_2/mnm", "lattice_lengths_A": [6.161, 6.161, 6.355], "face": "(001)", "cells_in_the_ending": 1, "outer_planes_before_relaxing": "Co₂Ga₂, Ga₄ at 1.6 Å", "on_the_relaxed_bare_face": "each element's outermost atom lies at a depth of 0.0 Å for Ga and 0.4 Å for Co", "note": "The lattice lengths are the unstrained crystal's, and the bare levels the strained film's.", "bare_work_function_eV": 4.69}, "fit": "3 cells of CoGa₃(001) on 2 of In₄Te₃(010), with [110] along [001], in 114.2 Å² and 180 atoms; the film is strained by +2.1% and −1.8% in the plane and +0.1% along its normal", "values": {"electron_barrier_eV": 0.24, "hole_barrier_eV": 0.22, "work_of_separation_J_per_m2": 1.23, "shortest_distance_across_A": 2.56, "interface_dipole_eV": 0.35}, "standard_errors": {}, "definitions": {"electron_barrier_eV": "The substrate's conduction edge less the Fermi level.", "hole_barrier_eV": "The Fermi level less the substrate's valence edge.", "work_of_separation_J_per_m2": "The energy to part the interface into two relaxed slabs, with the film still strained.", "shortest_distance_across_A": "The shortest distance between an atom of the substrate and one of the film.", "interface_dipole_eV": "How far joining raises the film's levels against the substrate's, from where a common vacuum level puts them."}, "search": ["the learned potential PET-MAD, with D3's dispersion, relaxed 32 placings of 3 pairs of endings, and has a work of separation of 1.23 J/m² for this one", "In₄Te₃ ends, before relaxing and in one cell of its face, in InTe, In at 1.8 Å, Te at 2.7 Å", "CoGa₃ ends, before relaxing and in one cell of its face, in Co₂Ga₂, Ga₄ at 1.6 Å"], "other_endings": ["in the same DFT with CoGa₃ ending in Ga₂, Co₂Ga₂ at 1.6 Å (the cut goes through a plane of Ga₄, and leaves it partly filled, with Ga₂), which ranks 0.48 J/m² behind: electron barrier 0.28 eV, hole barrier 0.18 eV, dipole −0.10 eV and work of separation 0.71 J/m², with a bare work function of 4.29 eV for CoGa₃ and Ga–In nearest across (its joined cell's furthest atom, of Te, moved 3.07 Å; less sure, for a rearranged joined cell, a rearranged bare slab and the start of a reaction or of mixing)", "in the same DFT with CoGa₃ ending in Ga₄, Co₂Ga₂ at 1.6 Å, which ranks 0.60 J/m² behind: electron barrier 0.11 eV, hole barrier 0.35 eV, dipole −0.08 eV and work of separation 0.58 J/m², with a bare work function of 4.14 eV for CoGa₃ and Ga–Te nearest across (its joined cell's furthest atom, of In, moved 1.66 Å; less sure, for a rearranged joined cell and the start of a reaction or of mixing)"], "bonding": "shortest distance across 2.56 Å (Co–Te, the film's atom first); contacts within 1.17 times their covalent radii and 0.7 Å of both atoms' shortest: Co–Te 5.3 per nm² at 2.56–2.67 Å, Co–In 5.3 per nm² at 2.57–2.81 Å, Ga–Te 5.3 per nm² at 2.79–2.97 Å, Ga–In 5.3 per nm² at 2.80–3.00 Å", "structure": {"cell_A": [[-8.9, 0.0, 0.0], [-4.45, -12.834, 0.0], [0.0, 0.0, 50.4]], "symbols": "Te In In Te In In Te Te In In Te Te In In In In Te Te In In Te Te In In Te Te In In In In Te Te In In Te Te In In Te In In Te Te In In Te In In Te Te In In Te Te In In In In Te Te In In Te Te In In Te Te In In In In Te Te In In Te Te In In Te In In Te Ga Ga Ga Ga Co Co Ga Ga Ga Ga Ga Ga Co Co Ga Ga Ga Ga Ga Ga Co Co Ga Ga Ga Ga Ga Ga Co Co Ga Ga Ga Ga Ga Ga Co Co Ga Ga Ga Ga Ga Ga Co Co Ga Ga Ga Ga Ga Ga Co Co Ga Ga Ga Ga Ga Ga Co Co Ga Ga Ga Ga Ga Ga Co Co Ga Ga Ga Ga Ga Ga Co Co Ga Ga Ga Ga Ga Ga Co Co Ga Ga Ga Ga Ga Ga Co Co Ga Ga", "substrate_atoms": 84, "positions_from_the_learned_potential_A": [[-8.9, -4.59, 6.7], [-8.9, -1.49, 7.13], [-6.68, -4.64, 8.46], [-6.68, -1.88, 9.48], [-6.67, -6.07, 10.86], [-8.9, -1.93, 11.45], [-6.67, -11.06, 11.26], [-8.89, -4.68, 12.22], [-6.68, -8.46, 12.38], [-8.89, -12.26, 12.72], [-8.9, -8.21, 14.25], [-6.67, -1.91, 14.56], [-6.67, -5.08, 14.63], [-8.9, -10.96, 15.19], [-8.9, -1.87, 16.35], [-6.67, -7.76, 16.9], [-6.67, -10.92, 16.97], [-8.9, -4.62, 17.29], [-8.9, -0.32, 18.67], [-6.67, -4.42, 19.16], [-8.9, -8.17, 19.32], [-6.67, -1.75, 20.1], [-8.9, -10.84, 20.27], [-6.67, -6.74, 20.76], [-6.67, -11.04, 22.14], [-8.9, -4.51, 22.45], [-8.9, -1.34, 22.52], [-6.67, -8.29, 23.07], [-6.67, -4.54, 24.24], [-8.9, -11.5, 24.79], [-8.9, -8.33, 24.86], [-6.67, -1.8, 25.17], [-6.68, -5.86, 26.71], [-8.89, -2.06, 27.0], [-6.68, -10.95, 27.03], [-8.88, -4.61, 28.14], [-6.71, -8.3, 28.13], [-8.88, -12.45, 28.37], [-8.66, -8.45, 30.3], [-11.14, -10.59, 30.77], [-8.02, -12.03, 30.99], [-2.26, -2.36, 30.92], [-4.45, -4.59, 6.7], [-4.45, -1.49, 7.13], [-2.23, -4.64, 8.46], [-2.23, -1.88, 9.48], [-2.22, -6.07, 10.86], [-4.45, -1.93, 11.45], [-11.12, -11.06, 11.26], [-4.44, -4.68, 12.22], [-11.13, -8.46, 12.38], [-4.44, -12.26, 12.72], [-4.45, -8.21, 14.25], [-2.22, -1.91, 14.56], [-2.22, -5.08, 14.63], [-4.45, -10.96, 15.19], [-4.45, -1.87, 16.35], [-11.12, -7.76, 16.9], [-11.12, -10.92, 16.97], [-4.45, -4.62, 17.29], [-4.45, -0.32, 18.67], [-2.22, -4.42, 19.16], [-4.45, -8.17, 19.32], [-2.22, -1.75, 20.1], [-4.45, -10.84, 20.27], [-11.12, -6.74, 20.76], [-11.12, -11.04, 22.14], [-4.45, -4.51, 22.45], [-4.45, -1.34, 22.52], [-11.12, -8.29, 23.07], [-2.22, -4.54, 24.24], [-4.45, -11.5, 24.79], [-4.45, -8.33, 24.86], [-2.22, -1.8, 25.17], [-2.24, -5.97, 26.66], [-4.47, -2.05, 27.01], [-11.1, -10.74, 27.67], [-4.48, -4.6, 28.14], [-11.15, -7.45, 29.07], [-4.43, -12.44, 28.31], [-4.74, -8.46, 30.31], [-5.28, -11.86, 30.89], [-2.25, -5.28, 31.0], [-6.7, -0.89, 30.97], [-7.17, -0.5, 43.7], [-6.24, -6.81, 43.67], [-8.18, -3.49, 43.7], [-5.22, -3.81, 43.69], [-6.74, -4.99, 42.26], [-6.65, -2.31, 42.26], [-4.47, -1.52, 42.6], [-4.47, -5.79, 41.98], [-5.34, -3.58, 40.71], [-8.06, -3.72, 40.71], [-6.78, -6.59, 40.57], [-6.61, -0.7, 40.58], [-9.77, -3.65, 39.05], [-3.62, -3.65, 39.05], [-4.47, -1.5, 39.04], [-4.47, -5.79, 39.05], [-6.7, -0.7, 37.55], [-6.69, -6.61, 37.53], [-8.06, -3.66, 37.41], [-5.35, -3.67, 37.42], [-6.7, -4.99, 35.86], [-6.7, -2.34, 35.9], [-4.47, -1.54, 35.88], [-4.48, -5.8, 35.84], [-5.34, -3.67, 34.31], [-8.05, -3.66, 34.29], [-6.7, -6.56, 34.1], [-6.71, -0.66, 34.33], [-9.84, -3.65, 32.78], [-3.56, -3.66, 32.79], [-4.58, -1.61, 32.61], [-4.67, -5.68, 32.46], [-2.72, -4.78, 43.7], [-10.69, -11.09, 43.67], [-3.73, -7.77, 43.7], [-9.67, -8.08, 43.69], [-11.19, -9.27, 42.26], [-11.1, -6.58, 42.26], [-8.92, -5.79, 42.6], [-8.92, -10.07, 41.98], [-9.79, -7.86, 40.71], [-3.61, -7.99, 40.71], [-11.22, -10.87, 40.57], [-2.16, -4.97, 40.58], [-5.32, -7.92, 39.05], [-8.07, -7.92, 39.05], [-8.92, -5.78, 39.04], [-8.92, -10.06, 39.05], [-2.25, -4.97, 37.54], [-11.14, -10.88, 37.53], [-3.6, -7.91, 37.43], [-9.79, -7.93, 37.43], [-11.15, -9.24, 35.91], [-11.14, -6.6, 35.9], [-8.91, -5.8, 35.84], [-8.9, -10.01, 35.85], [-9.83, -7.87, 34.26], [-3.57, -7.85, 34.27], [-11.14, -10.85, 34.25], [-2.24, -5.06, 34.17], [-5.29, -7.89, 32.71], [-8.1, -7.89, 32.71], [-8.73, -5.68, 32.45], [-8.97, -10.03, 32.75], [-7.17, -9.06, 43.7], [-1.79, -2.53, 43.67], [-8.18, -12.05, 43.7], [-5.22, -12.36, 43.69], [-2.29, -0.71, 42.26], [-6.65, -10.86, 42.26], [-4.47, -10.07, 42.6], [-8.92, -1.51, 41.98], [-5.34, -12.13, 40.71], [-8.06, -12.27, 40.71], [-2.33, -2.31, 40.57], [-6.61, -9.25, 40.58], [-9.77, -12.2, 39.05], [-12.52, -12.2, 39.05], [-4.47, -10.06, 39.04], [-8.92, -1.51, 39.05], [-6.7, -9.26, 37.53], [-2.24, -2.31, 37.56], [-8.05, -12.17, 37.41], [-5.35, -12.19, 37.41], [-2.25, -0.69, 35.88], [-6.7, -10.85, 35.83], [-4.49, -10.01, 35.86], [-8.93, -1.54, 35.87], [-5.31, -12.23, 34.33], [-8.08, -12.24, 34.33], [-2.25, -2.35, 34.29], [-6.69, -9.29, 34.05], [-9.84, -12.23, 32.76], [-12.46, -12.22, 32.77], [-4.38, -10.0, 32.8], [-8.87, -1.58, 32.58]], "relaxed_positions_A": [[-8.9, -4.59, 6.7], [-8.9, -1.49, 7.13], [-6.68, -4.64, 8.46], [-6.68, -1.88, 9.48], [-6.67, -6.07, 10.86], [-8.9, -1.93, 11.45], [-6.67, -11.06, 11.26], [-8.89, -4.68, 12.22], [-6.68, -8.46, 12.38], [-8.89, -12.26, 12.72], [-8.9, -8.21, 14.25], [-6.67, -1.91, 14.56], [-6.67, -5.08, 14.63], [-8.9, -10.96, 15.19], [-8.9, -1.87, 16.35], [-6.67, -7.76, 16.9], [-6.67, -10.92, 16.97], [-8.9, -4.62, 17.29], [-8.9, -0.32, 18.67], [-6.67, -4.42, 19.16], [-8.9, -8.17, 19.32], [-6.67, -1.75, 20.1], [-8.9, -10.84, 20.27], [-6.67, -6.74, 20.76], [-6.67, -11.04, 22.14], [-8.9, -4.51, 22.45], [-8.9, -1.34, 22.52], [-6.67, -8.29, 23.07], [-6.67, -4.54, 24.24], [-8.9, -11.5, 24.79], [-8.9, -8.33, 24.86], [-6.67, -1.8, 25.17], [-6.69, -5.85, 26.72], [-8.89, -2.05, 26.98], [-6.68, -10.9, 27.04], [-8.86, -4.56, 28.18], [-6.7, -8.26, 28.19], [-8.82, -12.46, 28.36], [-8.7, -8.41, 30.34], [-11.11, -10.66, 30.87], [-8.02, -12.0, 30.98], [-2.26, -2.33, 30.95], [-4.45, -4.59, 6.7], [-4.45, -1.49, 7.13], [-2.23, -4.64, 8.46], [-2.23, -1.88, 9.48], [-2.22, -6.07, 10.86], [-4.45, -1.93, 11.45], [-11.12, -11.06, 11.26], [-4.44, -4.68, 12.22], [-11.13, -8.46, 12.38], [-4.44, -12.26, 12.72], [-4.45, -8.21, 14.25], [-2.22, -1.91, 14.56], [-2.22, -5.08, 14.63], [-4.45, -10.96, 15.19], [-4.45, -1.87, 16.35], [-11.12, -7.76, 16.9], [-11.12, -10.92, 16.97], [-4.45, -4.62, 17.29], [-4.45, -0.32, 18.67], [-2.22, -4.42, 19.16], [-4.45, -8.17, 19.32], [-2.22, -1.75, 20.1], [-4.45, -10.84, 20.27], [-11.12, -6.74, 20.76], [-11.12, -11.04, 22.14], [-4.45, -4.51, 22.45], [-4.45, -1.34, 22.52], [-11.12, -8.29, 23.07], [-2.22, -4.54, 24.24], [-4.45, -11.5, 24.79], [-4.45, -8.33, 24.86], [-2.22, -1.8, 25.17], [-2.24, -5.9, 26.71], [-4.47, -2.03, 26.99], [-11.11, -10.74, 27.89], [-4.52, -4.55, 28.17], [-11.16, -7.35, 29.13], [-4.5, -12.46, 28.32], [-4.72, -8.45, 30.34], [-5.28, -11.84, 30.9], [-2.25, -5.2, 31.02], [-6.71, -0.88, 31.03], [-7.17, -0.5, 43.74], [-6.24, -6.81, 43.72], [-8.17, -3.49, 43.74], [-5.22, -3.8, 43.74], [-6.74, -4.99, 42.3], [-6.65, -2.3, 42.3], [-4.47, -1.51, 42.64], [-4.47, -5.78, 42.03], [-5.34, -3.57, 40.75], [-8.05, -3.71, 40.76], [-6.77, -6.59, 40.62], [-6.61, -0.69, 40.63], [-9.77, -3.64, 39.09], [-3.62, -3.64, 39.09], [-4.46, -1.5, 39.09], [-4.47, -5.78, 39.09], [-6.7, -0.69, 37.57], [-6.69, -6.61, 37.56], [-8.04, -3.67, 37.46], [-5.36, -3.68, 37.46], [-6.7, -5.0, 35.87], [-6.7, -2.33, 35.92], [-4.46, -1.55, 35.94], [-4.49, -5.81, 35.83], [-5.35, -3.66, 34.32], [-8.04, -3.66, 34.31], [-6.69, -6.54, 34.08], [-6.69, -0.64, 34.37], [-9.84, -3.64, 32.84], [-3.56, -3.65, 32.83], [-4.57, -1.6, 32.67], [-4.63, -5.69, 32.44], [-2.72, -4.77, 43.74], [-10.69, -11.09, 43.72], [-3.72, -7.77, 43.74], [-9.67, -8.08, 43.74], [-11.19, -9.27, 42.3], [-11.1, -6.58, 42.3], [-8.92, -5.79, 42.64], [-8.92, -10.06, 42.03], [-9.79, -7.85, 40.75], [-3.6, -7.99, 40.76], [-11.22, -10.87, 40.62], [-2.16, -4.97, 40.63], [-5.32, -7.92, 39.09], [-8.07, -7.92, 39.09], [-8.91, -5.78, 39.09], [-8.92, -10.06, 39.09], [-2.25, -4.97, 37.58], [-11.13, -10.89, 37.55], [-3.59, -7.9, 37.46], [-9.79, -7.91, 37.46], [-11.14, -9.23, 35.93], [-11.14, -6.57, 35.92], [-8.9, -5.81, 35.84], [-8.88, -9.97, 35.87], [-9.83, -7.86, 34.29], [-3.56, -7.85, 34.3], [-11.13, -10.84, 34.3], [-2.24, -5.02, 34.23], [-5.27, -7.88, 32.77], [-8.11, -7.88, 32.77], [-8.76, -5.69, 32.45], [-8.95, -10.02, 32.76], [-7.17, -9.05, 43.74], [-1.79, -2.53, 43.72], [-8.17, -12.05, 43.74], [-5.22, -12.36, 43.74], [-2.29, -0.71, 42.3], [-6.65, -10.86, 42.3], [-4.47, -10.07, 42.64], [-8.92, -1.51, 42.03], [-5.34, -12.13, 40.75], [-8.05, -12.27, 40.76], [-2.32, -2.31, 40.62], [-6.61, -9.25, 40.63], [-9.77, -12.2, 39.09], [-12.52, -12.2, 39.09], [-4.46, -10.06, 39.09], [-8.92, -1.51, 39.09], [-6.7, -9.27, 37.58], [-2.24, -2.3, 37.61], [-8.04, -12.17, 37.46], [-5.35, -12.18, 37.46], [-2.24, -0.7, 35.93], [-6.69, -10.85, 35.85], [-4.5, -9.98, 35.9], [-8.93, -1.55, 35.91], [-5.31, -12.23, 34.37], [-8.09, -12.24, 34.38], [-2.26, -2.32, 34.3], [-6.69, -9.31, 34.04], [-9.82, -12.22, 32.79], [-12.46, -12.21, 32.8], [-4.4, -10.0, 32.82], [-8.86, -1.57, 32.66]], "largest_force_eV_per_A": 0.044}, "notes_on_the_results": {"warnings": ["The joined cell has rearranged, moving an atom of In in In₄Te₃ by 4.8 Å, and another search could end elsewhere."]}, "run_times": ["structure search with the learned potential PET-MAD and D3 (180 atoms): 745 s on 16 vCPUs (AMD EPYC).", "r²SCAN+rVV10 potentials and edges of a bulk crystal in our DFT code (28 atoms): 22 s on 16 vCPUs (Intel Xeon).", "HSE06 band edges of a bulk crystal in our DFT code (28 atoms): 15 s on 60 vCPUs (AMD EPYC).", "r²SCAN+rVV10 relaxation of a slab in our DFT code, 7 runs (84 to 180 atoms): 160 to 1,015 s each on 16 vCPUs (AMD EPYC).", "r²SCAN+rVV10 single point of a slab in our DFT code, 3 runs (180 atoms): 426 to 517 s each on 60 vCPUs (AMD EPYC, Intel Xeon).", "r²SCAN+rVV10 single point of a slab in our DFT code, 4 runs (84 to 96 atoms): 159 to 223 s each on 16 vCPUs (AMD EPYC, Intel Xeon)."]}